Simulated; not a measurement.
{"series": "B at the Σ9 (221)[1-10] symmetric tilt boundary of fcc metals", "what_changes": "the host", "about": "These values are gathered from the members' own records, and the series may have further members that aren't given here. A pair of members is compared in the methods that have both. The methods disagree on it if two put it in opposite orders, each by more than any stated margin, and it's otherwise too close to tell if one is within that margin. Signs are counted likewise. A percentage is null where the mean size is within the margin. Agreement between methods doesn't show that they're right.", "quantities": [{"quantity": "segregation energy, in eV: the guest's lowest form at the boundary less its lowest in the bulk, so negative where it's bound", "methods_and_checks": [{"for": ["Ni"], "about": "In our tests on 14 cases in metals, twice the area moved the lowest segregation energy by 0.04 eV on average (6% of the mean size, and at most 0.20 eV), and the change in the work of separation by 0.05 eV on average (5% of the mean size, and at most 0.39 eV). Harder searches on other potentials found a form over 0.05 eV lower, in the bulk or at the boundary, in none of 40 random cases, and on the faces in 1 of 40. This sort missed its lab check, of segregation energies in metals. Differences between guests' enthalpies in one metal were off by 0.43 eV, or 139% of their measured size. The median of three of our higher-energy boundaries stood for a polycrystal. Ours is the lowest site's energy at 0 K, while a measurement is made hot, and averages over many sites."}, {"for": ["Cu", "Rh", "Ir"], "about": "r²SCAN relaxations, from a learned potential's search, with the other methods as single points on those structures, scaled to their own lattices. They're at 0 K, with one guest in a small periodic cell. In our tests on 14 cases in metals, twice the area moved the lowest segregation energy by 0.04 eV on average (6% of the mean size, and at most 0.20 eV), and the change in the work of separation by 0.05 eV on average (5% of the mean size, and at most 0.39 eV). Harder searches on other potentials found a form over 0.05 eV lower, in the bulk or at the boundary, in none of 40 random cases, and on the faces in 1 of 40. This sort missed its lab check, of segregation energies in metals. Differences between guests' enthalpies in one metal were off by 0.43 eV, or 139% of their measured size. The median of three of our higher-energy boundaries stood for a polycrystal. Ours is the lowest site's energy at 0 K, while a measurement is made hot, and averages over many sites."}], "members": [{"member": "Ni"}, {"member": "Cu", "r²SCAN": -1.36, "PBEsol": -1.43, "RPBE": -1.06}, {"member": "Rh", "r²SCAN": -1.08, "PBEsol": -1.26, "RPBE": -0.91}, {"member": "Ir", "r²SCAN": -1.74, "PBEsol": -1.9, "RPBE": -1.55}]}, {"quantity": "change in the ideal work of separation, in eV for each guest, when the boundary is parted into two free faces, with the guest in its lowest form on or just under either face", "methods_and_checks": [{"for": ["Ni"], "about": "In our tests on 14 cases in metals, twice the area moved the lowest segregation energy by 0.04 eV on average (6% of the mean size, and at most 0.20 eV), and the change in the work of separation by 0.05 eV on average (5% of the mean size, and at most 0.39 eV). Harder searches on other potentials found a form over 0.05 eV lower, in the bulk or at the boundary, in none of 40 random cases, and on the faces in 1 of 40. This sort passed its lab check, of the sign of a guest's effect on cohesion in metals. Most of those measurements are loose, and the size of the change is unchecked."}, {"for": ["Cu", "Rh", "Ir"], "about": "r²SCAN relaxations, from a learned potential's search, with the other methods as single points on those structures, scaled to their own lattices. They're at 0 K, with one guest in a small periodic cell. In our tests on 14 cases in metals, twice the area moved the lowest segregation energy by 0.04 eV on average (6% of the mean size, and at most 0.20 eV), and the change in the work of separation by 0.05 eV on average (5% of the mean size, and at most 0.39 eV). Harder searches on other potentials found a form over 0.05 eV lower, in the bulk or at the boundary, in none of 40 random cases, and on the faces in 1 of 40. This sort passed its lab check, of the sign of a guest's effect on cohesion in metals. Most of those measurements are loose, and the size of the change is unchecked."}], "members": [{"member": "Ni"}, {"member": "Cu", "r²SCAN": 0.69, "PBEsol": 0.76, "RPBE": 0.72}, {"member": "Rh", "note": "In r²SCAN, on the faces, the cell without the guest is magnetic, which may be an artefact.", "r²SCAN": 0.46, "PBEsol": 0.58, "RPBE": 0.48}, {"member": "Ir", "r²SCAN": 0.0, "PBEsol": 0.17, "RPBE": 0.09}]}]}